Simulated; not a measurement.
{"material": "Fm-3m Au(110) on Cmc2₁ BaMgF₄(010)", "family": "metals on semiconductors and insulators", "design": {"substrate": "BaMgF4", "film": "Au", "fit": 1}, "method": "One abrupt interface between two stoichiometric slabs in vacuum, at 0 K, with the film strained to the substrate. Indices are on the axes of each space group's standard setting. Each crystal was relaxed beforehand in r²SCAN+rVV10 in VASP. The learned potential PET-MAD ranked its faces and endings, and with D3 chose the arrangement, and but for magnetic metals and some other magnets set the film's thinning and inner displacements and each slab's far face, which DFT holds as they are. r²SCAN+rVV10 in our DFT code (PAW, 480 eV, dipole correction) relaxed up to 6 Å on each side of the interface, and the same atoms of each slab alone, for up to three pairs of endings. The values are those of the pair with the highest work of separation less the cost of its two cuts, which is the potential's less what the bare slabs gain in DFT. Band edges are those of the unstrained bulk crystals in HSE06, plus any spin–orbit shift from r²SCAN in VASP, lined up by the atoms' potentials in each slab's middle, and followed to the interface along any field there.", "check_against_measurements": {"summary": "The barriers were compared with published measurements on 249 pairs, whatever face was measured and with a pair's two barriers related by its measured gap, and were 0.45 eV off for electrons and 0.53 for holes (root mean square), with the largest misses on wide gaps. Their differences between two substrates under one metal beat predicting none, though for electrons only narrowly without the gaps of over 5 eV, but those between two metals on one substrate didn't: they were 0.44 eV off against 0.38, though 70% of those measured at 0.2 eV or more had the right sign. The works were compared with those of 62 pairs, mostly from liquid drops on ceramics or glass and then raised by 28% (the median by which the solid metals' calculated surface energies exceed their liquids' measured surface tensions), and were 0.76 J/m² too high on average, most of all on nitrides, SiC and diamond, and their differences were worse than predicting none (1.04 against 0.54 J/m²). The dipole is unchecked. Where two metals' barriers were calculated to differ by 0.65 eV or more, the measured difference was typically a third of that, so a ranking of metals is the calculation's, and may not hold in real contacts. The 25 electron barriers that were calculated at 0.6 eV or less, with 1.5 eV or more for holes, were 0.5 eV too low on average. About a fifth of the library was added after this comparison: most of its magnets, ordered alloys and semimetals, every crystal of over 24 atoms, and those with Pr, Nd or a noble gas. Eleven electron barriers with those metals, seven of them Cr's, were then 0.77 eV off, or 0.43 without Cr on BN, which was 2.2 eV too low. Three more were stopped unfinished.", "properties": {"electron barrier": {"bar": "missed, with an error in a change of substrate of 0.63 eV, against a bar of 0.40 and 1.31 for predicting no change", "least_change_taken_as_resolved": "0.65 eV"}, "hole barrier": {"bar": "missed, with an error in a change of substrate of 0.80 eV, against a bar of 0.40 and 1.71 for predicting no change", "least_change_taken_as_resolved": "0.8 eV"}}, "failed": {"a barrier's change between two metals on one substrate": "an error of 0.44 eV, against a bar of 0.40 and 0.38 for predicting no change", "work of separation": "an error in a change of 1.04 J/m², against a bar of 0.45 and 0.54 for predicting no change"}}, "known_limit": "Against measurements of liquid metals on crystals with a gap, this method's works of separation did worse than predicting no change. They are those of ideal, clean faces, and can be many times the measured ones, above all on diamond, SiC and nitrides. Our DFT code often warns that a k-mesh, which is shifted off Γ, lacks the crystal's symmetry. For 107 bulk crystals with that warning, the HSE06 gaps were within 0.1 eV of VASP's. Its effect on the slabs is untested.", "warnings": ["Nothing tests how far the two crystals would react in time, or whether this interface could be grown. Other faces, endings or oxygen contents can give very different values."], "substrate": {"formula": "BaMgF4", "space_group": "Cmc2_1", "lattice_lengths_A": [4.108, 14.245, 5.765], "face": "(010)", "cells_in_the_ending": 1, "outer_planes_before_relaxing": "F, F at 0.4 Å, Ba at 0.7 Å, MgF at 1.6 Å", "on_the_relaxed_bare_face": "each element's outermost atom lies at a depth of 0.0 Å for F, 0.9 Å for Ba and 1.4 Å for Mg", "hse06_gap_eV": 9.46, "r2scan_rvv10_gap_without_spin_orbit_coupling_eV": 8.11, "spin_orbit_coupling_included": true, "bare_ionisation_energy_eV": 10.07, "bare_electron_affinity_eV": 0.6}, "film": {"formula": "Au", "space_group": "Fm-3m", "lattice_lengths_A": [4.112, 4.112, 4.112], "face": "(110)", "cells_in_the_ending": 1, "outer_planes_before_relaxing": "Au, Au at 1.5 Å, Au at 2.9 Å", "note": "The lattice lengths are the unstrained crystal's, and the bare levels the strained film's.", "bare_work_function_eV": 5.04}, "fit": "2 cells of Au(110) on 1 of BaMgF₄(010), with [001] along [100], in 23.7 Å² and 52 atoms; the film is strained by −0.1% and −0.9% in the plane and +0.8% along its normal", "values": {"electron_barrier_eV": 3.69, "hole_barrier_eV": 5.77, "work_of_separation_J_per_m2": 0.47, "shortest_distance_across_A": 2.52, "interface_dipole_eV": 0.75}, "standard_errors": {}, "definitions": {"electron_barrier_eV": "The substrate's conduction edge less the Fermi level.", "hole_barrier_eV": "The Fermi level less the substrate's valence edge.", "work_of_separation_J_per_m2": "The energy to part the interface into two relaxed slabs, with the film still strained.", "shortest_distance_across_A": "The shortest distance between an atom of the substrate and one of the film.", "interface_dipole_eV": "How far joining raises the film's levels against the substrate's, from where a common vacuum level puts them."}, "search": ["the learned potential PET-MAD, with D3's dispersion, relaxed 32 placings, and has a work of separation of 0.51 J/m² for this one", "BaMgF₄ ends, before relaxing and in one cell of its face, in F, F at 0.4 Å, Ba at 0.7 Å, MgF at 1.6 Å"], "other_endings": [], "bonding": "shortest distance across 2.52 Å (Au–F, the film's atom first); contacts within 1.17 times their covalent radii and 0.7 Å of both atoms' shortest: none", "structure": {"cell_A": [[4.108, 0.0, 0.0], [0.0, 5.765, 0.0], [0.0, 0.0, 46.08]], "symbols": "F F Ba Mg F F F F Mg Ba F F F F Ba Mg F F F F Mg Ba F F F F Ba Mg F F F F Mg Ba F F Au Au Au Au Au Au Au Au Au Au Au Au Au Au Au Au", "substrate_atoms": 36, "positions_from_the_learned_potential_A": [[2.05, 4.31, 6.89], [2.05, 1.43, 7.26], [4.11, 2.89, 7.75], [2.06, 5.61, 8.33], [4.11, 5.57, 8.5], [2.05, 3.89, 9.41], [2.05, 0.96, 9.96], [0.0, 2.66, 10.79], [2.06, 2.69, 10.93], [0.0, 5.75, 11.76], [2.05, 4.2, 12.12], [2.05, 1.51, 12.49], [0.0, 4.4, 14.01], [4.11, 1.32, 14.38], [2.05, 2.87, 14.74], [0.0, 5.57, 15.56], [2.05, 5.54, 15.69], [0.0, 3.82, 16.49], [0.0, 0.94, 17.13], [2.05, 2.66, 17.93], [0.0, 2.69, 18.06], [2.05, 5.75, 18.88], [0.0, 4.2, 19.24], [4.11, 1.51, 19.61], [2.05, 4.4, 21.13], [2.05, 1.32, 21.5], [4.11, 2.87, 21.83], [2.05, 5.57, 22.68], [4.11, 5.54, 22.84], [2.05, 3.85, 23.68], [2.05, 0.98, 24.23], [4.11, 2.68, 25.15], [2.05, 2.71, 25.26], [0.0, 5.73, 25.9], [2.05, 4.26, 26.38], [2.05, 1.42, 26.72], [0.44, 0.07, 39.19], [2.5, 4.39, 37.92], [0.44, 0.07, 36.33], [2.5, 4.39, 34.9], [0.44, 0.07, 33.41], [2.5, 4.4, 31.98], [0.47, 0.07, 30.4], [2.54, 4.39, 29.12], [0.44, 2.95, 39.19], [2.5, 1.51, 37.92], [0.44, 2.95, 36.33], [2.5, 1.51, 34.9], [0.44, 2.95, 33.42], [2.5, 1.51, 31.96], [0.47, 2.96, 30.42], [2.54, 1.52, 29.14]], "relaxed_positions_A": [[2.05, 4.31, 6.89], [2.05, 1.43, 7.26], [4.11, 2.89, 7.75], [2.06, 5.61, 8.33], [4.11, 5.57, 8.5], [2.05, 3.89, 9.41], [2.05, 0.96, 9.96], [0.0, 2.66, 10.79], [2.06, 2.69, 10.93], [0.0, 5.75, 11.76], [2.05, 4.2, 12.12], [2.05, 1.51, 12.49], [0.0, 4.4, 14.01], [4.11, 1.32, 14.38], [2.05, 2.87, 14.74], [0.0, 5.57, 15.56], [2.05, 5.54, 15.69], [0.0, 3.82, 16.49], [0.0, 0.94, 17.13], [2.05, 2.66, 17.93], [0.0, 2.69, 18.06], [2.05, 5.75, 18.88], [0.0, 4.2, 19.24], [4.11, 1.51, 19.61], [2.05, 4.4, 21.13], [2.05, 1.32, 21.5], [4.11, 2.86, 21.87], [2.05, 5.57, 22.69], [4.11, 5.54, 22.82], [2.05, 3.82, 23.63], [2.05, 0.97, 24.24], [4.1, 2.67, 25.11], [2.05, 2.71, 25.24], [-0.01, 5.76, 25.97], [2.04, 4.29, 26.33], [2.03, 1.47, 26.73], [0.48, 0.08, 39.21], [2.53, 4.4, 37.94], [0.47, 0.08, 36.35], [2.53, 4.4, 34.93], [0.47, 0.08, 33.43], [2.53, 4.41, 32.02], [0.5, 0.08, 30.44], [2.57, 4.41, 29.17], [0.48, 2.96, 39.21], [2.53, 1.52, 37.94], [0.47, 2.96, 36.35], [2.53, 1.52, 34.93], [0.47, 2.96, 33.44], [2.53, 1.52, 32.01], [0.5, 2.98, 30.46], [2.58, 1.54, 29.19]], "largest_force_eV_per_A": 0.031}, "run_times": ["structure search with the learned potential PET-MAD and D3 (52 atoms): 95 s on 16 vCPUs (AMD EPYC).", "r²SCAN+rVV10 potentials and edges of a bulk crystal in our DFT code (12 atoms): 6 s on 16 vCPUs (AMD EPYC).", "HSE06 band edges of a bulk crystal in our DFT code (12 atoms): 13 s on 16 vCPUs (AMD EPYC).", "r²SCAN+rVV10 relaxation of a slab in our DFT code, 3 runs (16 to 52 atoms): 19 to 140 s each on 16 vCPUs (AMD EPYC).", "r²SCAN+rVV10 single point of a slab in our DFT code, 3 runs (16 to 52 atoms): 11 to 132 s each on 16 vCPUs (AMD EPYC)."]}